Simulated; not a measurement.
{"series": "Core-level shifts of Ag in zinc-blende ZnS", "what_changes": "its site, its partner and the charge", "about": "These values are gathered from the members' own records, and the series may have further members that aren't given here. A pair of members is compared in the methods that have both. The methods disagree on it if two put it in opposite orders, each by more than any stated margin, and it's otherwise too close to tell if one is within that margin. Signs are counted likewise. A percentage is null where the mean size is within the margin. Agreement between methods doesn't show that they're right.", "quantities": [{"quantity": "its Ag 3d shift, against the line of Ag_Zn(-1) in the same crystal, in eV", "methods_and_checks": ["Each is a ΔSCF shift in VASP, with a whole core hole, on r²SCAN's structure in a cell of 216 sites, and is positive for a higher binding energy. A small v is a vacancy. This method missed its lab check: r²SCAN's shifts of hosts' atoms were a mean 56% off those measured for the same bonds at surfaces, at interfaces and in films, mostly too large at charged defects and too small at neutral ones, and its shifts of guests were 89% off. That of Si–H in silicon had the wrong sign, and no metal's line was checked."], "members": [{"member": "Ag_Zn–Al_Zn(0)", "note": "The Ag has 4 S at 2.48 to 2.51 Å.", "r²SCAN": 0.47, "HSE06": 0.48, "PBEsol": 0.45}, {"member": "Ag_Zn–Cl_S(0)", "note": "The Ag has 3 S at 2.44 Å and 1 Cl at 2.83 Å.", "r²SCAN": 0.7, "HSE06": 0.72, "PBEsol": 0.65}, {"member": "Ag_Zn–H_i(0)", "note": "The Ag has 1 H at 2.01 Å and 3 S at 2.42 Å.", "r²SCAN": 1.28, "HSE06": 1.28, "PBEsol": 1.2}, {"member": "Ag_Zn–v_S(+1)", "note": "The Ag has 3 S at 2.42 Å.", "r²SCAN": 1.31, "HSE06": 1.34, "PBEsol": 1.21}, {"member": "Ag_Zn–v_S(-1)", "note": "The Ag has 3 Zn at 2.66 Å and 3 S at 2.75 Å.", "r²SCAN": 1.29, "HSE06": 1.28, "PBEsol": 1.12}, {"member": "Ag_Zn–v_Zn(-1)", "note": "The Ag has 4 S at 2.46 to 3.08 Å.", "r²SCAN": 0.47, "HSE06": 0.48, "PBEsol": 0.41}], "agreement": {"margin": 0.1, "all methods": {"on_each_member's_sign": {"agree": 6, "disagree": 0}, "on_each_pair's_order": {"agree": 11, "disagree": 0, "too_close_to_tell": 4}}, "HSE06 against r²SCAN": {"on_each_member's_sign": {"agree": 6, "disagree": 0}, "on_each_pair's_order": {"agree": 11, "disagree": 0, "too_close_to_tell": 4}, "mean_difference": 0.01, "mean_absolute_difference_as_percent_of_the_mean_size": 1.4, "mean_absolute_difference_in_changes_between_members_as_percent_of_their_mean_size": 3.6}, "PBEsol against r²SCAN": {"on_each_member's_sign": {"agree": 6, "disagree": 0}, "on_each_pair's_order": {"agree": 11, "disagree": 0, "too_close_to_tell": 4}, "mean_difference": -0.08, "mean_absolute_difference_as_percent_of_the_mean_size": 8.7, "mean_absolute_difference_in_changes_between_members_as_percent_of_their_mean_size": 12.7}}}]}